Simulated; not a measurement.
{"formula": "Sr3LuIrO6", "space_group": "R-3c", "property": "Bader charges", "method": {"name": "r²SCAN, with Bader's analysis of the density", "program": "our DFT code", "known_error": "In our tests on over 100 crystals, our DFT code's and VASP's mean charges of an element differed by 0.01 e in the median, and by about 0.3 e at most, in perchlorates, where our DFT code's match a calculation with all the electrons."}, "notes": ["A Bader charge is not an oxidation state: in a salt it's usually smaller, and in an alloy it also counts how the atoms share the space.", "Our own script averages the atoms' charges, and gives any maximum of the density on a bond between two like atoms of a non-metal or metalloid to those atoms.", "The values leave out spin–orbit coupling.", "The remaining notes are on the crystal's structure and ground state.", "In our tests on compounds of Rh, Ir, Pd, Pt or Au with oxygen or a halogen, the gap in r²SCAN was typically 30 to 50% narrower than HSE06's, which may itself be too wide.", "With spin–orbit coupling a gap in r²SCAN is usually too narrow, so it needn't be nearer the real one than the gap without."], "structure": {"cell": {"a": 9.739, "c": 11.337}, "sites": [["Sr", "18e", 0.369, 0, 0.25], ["Lu", "6a", 0, 0, 0.25], ["Ir", "6b", 0, 0, 0], ["O", "36f", 0.0209, 0.1769, 0.3844]], "relaxed_in": "r²SCAN", "starting_structure": "a guess, made by putting other elements into another crystal's structure, and relaxing or resizing it with learned potentials"}, "values": {"mean_charges_e": {"Sr": 1.58, "Lu": 2.06, "Ir": 1.23, "O": -1.34}, "mean_basin_volumes_Å3": {"Sr": 16.1, "Lu": 12.5, "Ir": 12.9, "O": 13.6}}, "ground_state": {"method": "r²SCAN", "program": "our DFT code", "energy_above_hull_meV_per_atom": 0, "magnetic_order": "none"}, "run_times": {"this_property": ["Our DFT code, r²SCAN single point with Bader charges (22 atoms, 128 k-points): 46 s on 4 vCPUs (Intel Xeon)."]}}